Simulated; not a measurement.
{"material": "Fm-3m ZrN(100) on F-43m ZnS(110)", "family": "metals on semiconductors and insulators", "design": {"substrate": "ZnS", "film": "ZrN", "fit": 1}, "method": "One abrupt interface between two stoichiometric slabs in vacuum, at 0 K, with the film strained to the substrate. Indices are on the axes of each space group's standard setting. Each crystal was relaxed beforehand in r²SCAN+rVV10 in VASP. The learned potential PET-MAD ranked its faces and endings, and with D3 chose the arrangement, and but for magnetic metals and some other magnets set the film's thinning and inner displacements and each slab's far face, which DFT holds as they are. r²SCAN+rVV10 in our DFT code (PAW, 480 eV, dipole correction) relaxed up to 6 Å on each side of the interface, and the same atoms of each slab alone, for up to three pairs of endings. The values are those of the pair with the highest work of separation less the cost of its two cuts, which is the potential's less what the bare slabs gain in DFT. Band edges are those of the unstrained bulk crystals in HSE06, plus any spin–orbit shift from r²SCAN in VASP, lined up by the atoms' potentials in each slab's middle, and followed to the interface along any field there.", "check_against_measurements": {"summary": "The barriers were compared with published measurements on 249 pairs, whatever face was measured and with a pair's two barriers related by its measured gap, and were 0.45 eV off for electrons and 0.53 for holes (root mean square), with the largest misses on wide gaps. Their differences between two substrates under one metal beat predicting none, though for electrons only narrowly without the gaps of over 5 eV, but those between two metals on one substrate didn't: they were 0.44 eV off against 0.38, though 70% of those measured at 0.2 eV or more had the right sign. The works were compared with those of 62 pairs, mostly from liquid drops on ceramics or glass and then raised by 28% (the median by which the solid metals' calculated surface energies exceed their liquids' measured surface tensions), and were 0.76 J/m² too high on average, most of all on nitrides, SiC and diamond, and their differences were worse than predicting none (1.04 against 0.54 J/m²). The dipole is unchecked. Where two metals' barriers were calculated to differ by 0.65 eV or more, the measured difference was typically a third of that, so a ranking of metals is the calculation's, and may not hold in real contacts. The 25 electron barriers that were calculated at 0.6 eV or less, with 1.5 eV or more for holes, were 0.5 eV too low on average. About a fifth of the library was added after this comparison: most of its magnets, ordered alloys and semimetals, every crystal of over 24 atoms, and those with Pr, Nd or a noble gas. Eleven electron barriers with those metals, seven of them Cr's, were then 0.77 eV off, or 0.43 without Cr on BN, which was 2.2 eV too low. Three more were stopped unfinished.", "properties": {"electron barrier": {"bar": "missed, with an error in a change of substrate of 0.63 eV, against a bar of 0.40 and 1.31 for predicting no change", "least_change_taken_as_resolved": "0.65 eV"}, "hole barrier": {"bar": "missed, with an error in a change of substrate of 0.80 eV, against a bar of 0.40 and 1.71 for predicting no change", "least_change_taken_as_resolved": "0.8 eV"}}, "failed": {"a barrier's change between two metals on one substrate": "an error of 0.44 eV, against a bar of 0.40 and 0.38 for predicting no change", "work of separation": "an error in a change of 1.04 J/m², against a bar of 0.45 and 0.54 for predicting no change"}}, "known_limit": "Against measurements of liquid metals on crystals with a gap, this method's works of separation did worse than predicting no change. They are those of ideal, clean faces, and can be many times the measured ones, above all on diamond, SiC and nitrides. Our DFT code often warns that a k-mesh, which is shifted off Γ, lacks the crystal's symmetry. For 107 bulk crystals with that warning, the HSE06 gaps were within 0.1 eV of VASP's. Its effect on the slabs is untested.", "warnings": ["Nothing tests how far the two crystals would react in time, or whether this interface could be grown. Other faces, endings or oxygen contents can give very different values."], "substrate": {"formula": "ZnS", "space_group": "F-43m", "lattice_lengths_A": [5.37, 5.37, 5.37], "face": "(110)", "cells_in_the_ending": 1, "outer_planes_before_relaxing": "ZnS, ZnS at 1.9 Å", "on_the_relaxed_bare_face": "each element's outermost atom lies at a depth of 0.0 Å for S and 0.6 Å for Zn", "hse06_gap_eV": 3.4, "r2scan_rvv10_gap_without_spin_orbit_coupling_eV": 2.7, "spin_orbit_coupling_included": true, "bare_ionisation_energy_eV": 6.79, "bare_electron_affinity_eV": 3.39}, "film": {"formula": "ZrN", "space_group": "Fm-3m", "lattice_lengths_A": [4.58, 4.58, 4.58], "face": "(100)", "cells_in_the_ending": 1, "outer_planes_before_relaxing": "ZrN, ZrN at 2.3 Å", "on_the_relaxed_bare_face": "each element's outermost atom lies at a depth of 0.0 Å for N and 0.2 Å for Zr", "note": "The lattice lengths are the unstrained crystal's, and the bare levels the strained film's.", "bare_work_function_eV": 2.15}, "fit": "6 cells of ZrN(100) on 3 of ZnS(110), with [011] along [1-1-2], in 61.2 Å² and 132 atoms; the film is strained by +1.6% and −4.3% in the plane and +0.6% along its normal", "values": {"electron_barrier_eV": 0.64, "hole_barrier_eV": 2.76, "work_of_separation_J_per_m2": 0.94, "shortest_distance_across_A": 2.73, "interface_dipole_eV": -1.88}, "standard_errors": {}, "definitions": {"electron_barrier_eV": "The substrate's conduction edge less the Fermi level.", "hole_barrier_eV": "The Fermi level less the substrate's valence edge.", "work_of_separation_J_per_m2": "The energy to part the interface into two relaxed slabs, with the film still strained.", "shortest_distance_across_A": "The shortest distance between an atom of the substrate and one of the film.", "interface_dipole_eV": "How far joining raises the film's levels against the substrate's, from where a common vacuum level puts them."}, "search": ["the learned potential PET-MAD, with D3's dispersion, relaxed 32 placings, and has a work of separation of 0.91 J/m² for this one", "ZnS ends, before relaxing and in one cell of its face, in ZnS, ZnS at 1.9 Å", "ZrN ends, before relaxing and in one cell of its face, in ZrN, ZrN at 2.3 Å"], "other_endings": [], "bonding": "shortest distance across 2.73 Å (Zr–S, the film's atom first); contacts within 1.17 times their covalent radii and 0.7 Å of both atoms' shortest: Zr–S 4.9 per nm² at 2.73–2.98 Å, Zr–Zn 3.3 per nm² at 2.75–3.46 Å", "structure": {"cell_A": [[3.798, 5.37, 0.0], [-7.595, 5.37, 0.0], [0.0, 0.0, 44.8]], "symbols": "Zn S Zn S Zn S Zn S Zn S Zn S Zn S Zn S Zn S Zn S Zn S Zn S Zn S Zn S Zn S Zn S Zn S Zn S Zn S Zn S Zn S Zn S Zn S Zn S Zn S Zn S Zn S Zn S Zn S Zn S Zr N Zr N Zr N Zr N Zr N Zr N Zr N Zr N Zr N Zr N Zr N Zr N Zr N Zr N Zr N Zr N Zr N Zr N Zr N Zr N Zr N Zr N Zr N Zr N Zr N Zr N Zr N Zr N Zr N Zr N Zr N Zr N Zr N Zr N Zr N Zr N", "substrate_atoms": 60, "positions_from_the_learned_potential_A": [[-1.9, 8.44, 7.17], [-3.8, 4.12, 6.61], [-3.8, 5.37, 8.55], [-1.9, 6.71, 8.65], [-1.9, 8.07, 10.56], [-3.8, 9.42, 10.51], [-3.8, 5.37, 12.43], [-1.9, 6.71, 12.43], [-1.9, 8.06, 14.32], [-3.8, 4.03, 14.32], [-3.8, 5.37, 16.22], [-1.9, 6.71, 16.22], [-1.9, 8.06, 18.12], [-3.8, 9.4, 18.12], [-3.8, 5.36, 19.99], [-1.92, 6.72, 20.05], [-1.92, 8.0, 21.99], [-3.76, 9.44, 21.95], [-3.82, 5.63, 23.37], [-1.87, 6.61, 23.87], [1.9, 3.07, 7.17], [-3.8, 9.49, 6.61], [-3.8, 10.74, 8.55], [-5.7, 6.71, 8.65], [1.9, 2.7, 10.56], [0.0, 4.05, 10.51], [-3.8, 10.74, 12.43], [-5.7, 6.71, 12.43], [1.9, 2.69, 14.32], [-3.8, 9.4, 14.32], [0.0, 0.0, 16.22], [-5.7, 6.71, 16.22], [-5.7, 8.06, 18.12], [0.0, 4.03, 18.12], [0.01, 0.02, 19.98], [-5.68, 6.73, 20.05], [1.9, 2.77, 21.89], [-0.0, 4.04, 21.88], [0.02, 0.41, 23.43], [-5.62, 6.89, 23.88], [-1.9, 3.07, 7.17], [-0.0, 4.12, 6.61], [0.0, 5.37, 8.55], [-1.9, 1.34, 8.65], [-1.9, 2.7, 10.56], [-3.8, 4.05, 10.51], [-0.0, 5.37, 12.43], [1.9, 6.71, 12.43], [-1.9, 2.69, 14.32], [-0.0, 4.03, 14.32], [-0.0, 5.37, 16.22], [1.9, 6.71, 16.22], [-1.9, 2.69, 18.12], [-3.8, 4.03, 18.12], [-0.01, 5.38, 19.99], [-1.9, 1.35, 20.04], [-1.87, 2.7, 21.93], [-3.82, 3.96, 21.89], [0.03, 5.12, 23.95], [-1.95, 1.39, 23.86], [-2.04, 3.75, 37.99], [-1.72, 1.51, 38.19], [-4.26, 3.3, 35.79], [-2.04, 3.75, 35.82], [-2.04, 3.75, 33.5], [-2.36, 5.99, 33.5], [-4.26, 3.3, 31.2], [-2.04, 3.75, 31.2], [-2.04, 3.76, 28.91], [-4.26, 3.3, 28.87], [-4.26, 3.3, 26.7], [-2.05, 3.75, 26.58], [0.49, 1.96, 37.99], [-6.79, 5.09, 38.19], [-1.73, 1.51, 35.79], [0.49, 1.96, 35.82], [0.49, 1.96, 33.5], [0.17, 4.2, 33.5], [-1.72, 1.51, 31.2], [0.49, 1.96, 31.2], [0.48, 1.96, 28.92], [-1.73, 1.51, 28.86], [-1.73, 1.51, 26.56], [0.47, 1.95, 26.63], [-4.57, 5.54, 37.99], [-4.26, 3.3, 38.19], [-6.79, 5.09, 35.79], [-4.57, 5.54, 35.82], [-4.57, 5.54, 33.5], [-4.89, 7.78, 33.5], [-6.79, 5.09, 31.2], [-4.57, 5.54, 31.2], [-4.56, 5.55, 28.91], [-6.79, 5.09, 28.87], [-6.78, 5.09, 26.71], [-4.56, 5.53, 26.57], [-0.14, 6.44, 37.99], [0.17, 4.2, 38.19], [-2.36, 5.99, 35.79], [-0.14, 6.43, 35.82], [-0.14, 6.44, 33.5], [-4.26, 3.3, 33.5], [-2.36, 5.99, 31.2], [-0.14, 6.44, 31.2], [-0.14, 6.43, 28.92], [-2.35, 5.99, 28.84], [-2.33, 6.01, 26.56], [-0.14, 6.46, 26.66], [2.39, 4.65, 37.99], [-4.89, 7.78, 38.19], [0.17, 4.2, 35.79], [2.39, 4.64, 35.82], [2.39, 4.65, 33.5], [-1.72, 1.51, 33.5], [0.17, 4.2, 31.2], [2.39, 4.65, 31.2], [2.38, 4.64, 28.9], [0.17, 4.2, 28.86], [0.18, 4.17, 26.62], [2.4, 4.63, 26.57], [-2.67, 8.23, 37.99], [-2.36, 5.99, 38.19], [-4.89, 7.78, 35.79], [-2.67, 8.22, 35.82], [-2.67, 8.23, 33.5], [-6.79, 5.09, 33.5], [-4.89, 7.78, 31.2], [-2.67, 8.23, 31.2], [-2.69, 8.22, 28.91], [-4.89, 7.78, 28.85], [-4.91, 7.76, 26.61], [-2.68, 8.24, 26.6]], "relaxed_positions_A": [[-1.9, 8.44, 7.17], [-3.8, 4.12, 6.61], [-3.8, 5.37, 8.55], [-1.9, 6.71, 8.65], [-1.9, 8.07, 10.56], [-3.8, 9.42, 10.51], [-3.8, 5.37, 12.43], [-1.9, 6.71, 12.43], [-1.9, 8.06, 14.32], [-3.8, 4.03, 14.32], [-3.8, 5.37, 16.22], [-1.9, 6.71, 16.22], [-1.9, 8.06, 18.12], [-3.8, 9.4, 18.12], [-3.82, 5.37, 20.0], [-1.93, 6.73, 20.04], [-1.95, 8.02, 22.0], [-3.81, 9.44, 21.95], [-3.85, 5.64, 23.39], [-1.91, 6.64, 23.86], [1.9, 3.07, 7.17], [-3.8, 9.49, 6.61], [-3.8, 10.74, 8.55], [-5.7, 6.71, 8.65], [1.9, 2.7, 10.56], [0.0, 4.05, 10.51], [-3.8, 10.74, 12.43], [-5.7, 6.71, 12.43], [1.9, 2.69, 14.32], [-3.8, 9.4, 14.32], [0.0, 0.0, 16.22], [-5.7, 6.71, 16.22], [-5.7, 8.06, 18.12], [0.0, 4.03, 18.12], [-0.02, 0.02, 20.0], [-5.7, 6.73, 20.05], [1.85, 2.76, 21.93], [-0.03, 4.04, 21.85], [-0.07, 0.42, 23.44], [-5.68, 6.84, 23.92], [-1.9, 3.07, 7.17], [-0.0, 4.12, 6.61], [0.0, 5.37, 8.55], [-1.9, 1.34, 8.65], [-1.9, 2.7, 10.56], [-3.8, 4.05, 10.51], [0.0, 5.37, 12.43], [1.9, 6.71, 12.43], [-1.9, 2.69, 14.32], [0.0, 4.03, 14.32], [0.0, 5.37, 16.22], [1.9, 6.71, 16.22], [-1.9, 2.69, 18.12], [-3.8, 4.03, 18.12], [-0.02, 5.4, 20.0], [-1.92, 1.36, 20.03], [-1.89, 2.7, 21.97], [-3.85, 3.97, 21.89], [-0.06, 5.0, 24.02], [-2.02, 1.39, 23.87], [-1.99, 3.75, 38.02], [-1.67, 1.52, 38.22], [-4.21, 3.31, 35.82], [-1.99, 3.75, 35.85], [-1.99, 3.76, 33.53], [-2.31, 5.99, 33.53], [-4.2, 3.31, 31.23], [-1.99, 3.76, 31.23], [-1.98, 3.76, 28.95], [-4.2, 3.31, 28.87], [-4.2, 3.3, 26.71], [-2.01, 3.74, 26.67], [0.54, 1.96, 38.02], [-6.74, 5.1, 38.22], [-1.67, 1.52, 35.82], [0.54, 1.96, 35.85], [0.54, 1.97, 33.53], [0.23, 4.2, 33.53], [-1.67, 1.52, 31.23], [0.54, 1.97, 31.23], [0.54, 1.97, 28.96], [-1.67, 1.51, 28.87], [-1.67, 1.51, 26.58], [0.52, 1.96, 26.68], [-4.52, 5.54, 38.02], [-4.2, 3.31, 38.22], [-6.74, 5.1, 35.82], [-4.52, 5.54, 35.85], [-4.52, 5.55, 33.53], [-4.84, 7.78, 33.53], [-6.74, 5.1, 31.23], [-4.52, 5.55, 31.23], [-4.5, 5.56, 28.94], [-6.73, 5.09, 28.88], [-6.72, 5.11, 26.71], [-4.5, 5.53, 26.62], [-0.09, 6.44, 38.02], [0.23, 4.2, 38.22], [-2.31, 5.99, 35.82], [-0.09, 6.44, 35.85], [-0.09, 6.44, 33.53], [-4.2, 3.31, 33.53], [-2.31, 5.99, 31.23], [-0.09, 6.44, 31.23], [-0.09, 6.42, 28.96], [-2.3, 5.99, 28.84], [-2.27, 6.01, 26.56], [-0.08, 6.47, 26.73], [2.44, 4.65, 38.02], [-4.84, 7.78, 38.22], [0.22, 4.2, 35.82], [2.44, 4.65, 35.85], [2.44, 4.65, 33.53], [-1.67, 1.52, 33.53], [0.23, 4.2, 31.23], [2.44, 4.65, 31.23], [2.44, 4.64, 28.93], [0.23, 4.2, 28.89], [0.23, 4.17, 26.62], [2.45, 4.64, 26.62], [-2.62, 8.23, 38.02], [-2.31, 5.99, 38.22], [-4.84, 7.78, 35.82], [-2.62, 8.23, 35.85], [-2.62, 8.23, 33.53], [-6.74, 5.1, 33.53], [-4.84, 7.78, 31.23], [-2.62, 8.23, 31.23], [-2.64, 8.22, 28.95], [-4.84, 7.79, 28.86], [-4.85, 7.76, 26.62], [-2.62, 8.24, 26.66]], "largest_force_eV_per_A": 0.045}, "run_times": ["structure search with the learned potential PET-MAD and D3 (132 atoms): 203 s on 16 vCPUs (AMD EPYC).", "r²SCAN+rVV10 potentials and edges of a bulk crystal in our DFT code (2 atoms): 4 s on 16 vCPUs (AMD EPYC).", "HSE06 band edges of a bulk crystal in our DFT code (2 atoms): 9 s on 16 vCPUs (Intel Xeon).", "r²SCAN+rVV10 relaxation of a slab in our DFT code, 3 runs (60 to 132 atoms): 27 to 463 s each on 16 vCPUs (AMD EPYC, Intel Xeon).", "r²SCAN+rVV10 single point of a slab in our DFT code, 3 runs (60 to 132 atoms): 80 to 277 s each on 16 vCPUs (AMD EPYC, Intel Xeon)."]}